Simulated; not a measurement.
{"subject": "Diffusion of Cu in place of Rh, with one Rh vacancy, along the Σ5 (310)[001] symmetric tilt boundary of RhAl (CsCl type)", "series": ["Vacancies, alone or with a guest, diffusing along the Σ5 (310)[001] symmetric tilt boundary of RhAl (CsCl type), in which the moving element changes", "Diffusion of Cu in place of Rh, with one Rh vacancy, along grain boundaries of RhAl (CsCl type), in which the boundary changes"], "method": "Plane-wave PAW r²SCAN, at a cutoff of 450 eV, with no spin–orbit coupling, zero-point energy, tunnelling or entropy. The periodic cell has 156 sites and one defect, 8.9 Å from its images. Its size is fixed, as are the atoms at its second boundary, 12.7 Å away. The perfect crystal's cell has 128 sites, and meshes that are about as dense. A learned potential proposed the defect's forms and the hops between them, some of several atoms at once, within about 4.5 Å of the boundary. An optimiser of ours then relaxed on r²SCAN's forces the forms that might be lowest, and the forms and saddles of the lowest routes, aiming at 0.03 eV/Å, on 5 k-points and with a Gaussian smearing of 0.25 eV. Those runs had no spin. It passed by those of the host's hops that the potential, corrected by the case's DFT results, put about 0.3 eV or more under their route's top. Hops in which atoms pass from site to site in a ring round the cell, or that take an antisite about half its width from the rest of the defect, were left out. Each relaxed hop was traced from end to end, in steps that move no atom by more than about 1 Å, so a short one may have no points but its ends and its top. No frequencies were calculated. Each energy is a single point on 27 k-points, with a search for lower electronic states, extrapolated from a smearing of 0.15 eV. There the program solves a few k-points and interpolates to the rest, and the search's trials take a coarser mesh. The other methods are such single points on r²SCAN's deciding structures, on 27 k-points, scaled to their own volume of RhAl: PBEsol (360 eV, lengths × 0.9977) and RPBE (360 eV, lengths × 1.0142). Lengths, charges and moments are r²SCAN's. A route is a chain of hops that carries Cu on without end, at least partly along the named direction, and its migration barrier is its highest point over that defect's lowest form. A guest and its vacancy or extra atom travel together, within about half the cell's width, so routes on which they part are left out. Of the host's atoms only Rh was sent from site to site, so forms and routes with antisites weren't sought, though any that turned up count. They could raise or lower the barrier. Each migration barrier counts from the lowest state in its own cell, so where the boundary binds the mover it can have a higher one than the crystal and still carry more.", "known_errors": "In random cases without a gap, a second search, twice as hard and on another potential, changed the easiest direction's value by 0.03 eV on average (2% of the mean value), and by over 0.1 eV in 4 of 32, and the other direction's by 0.02 eV on average (1% of the mean value), and by over 0.1 eV in 3 of 32. In tests, mostly of metals' grain boundaries, a new search in a cell of about twice the area changed the easiest direction's value by 0.15 eV on average (8% of the mean value), and by over 0.1 eV in 7 of 12, and the other direction's by 0.13 eV on average (6% of the mean value), and by over 0.1 eV in 3 of 11. One ordered boundary or interface at 0 K isn't a real one, which is more disordered and has many routes. ", "lab_check": "Too few measurements could be compared to pass or fail our migration barriers in conducting compounds. The mean error of r²SCAN was 1.56 eV for 3 loosely measured activation energies of guests in films of TiN (205% of their size, with all of ours too high). Such measurements disagree widely, and a film may have open gaps between its grains.", "clean_boundary": {"method": "r²SCAN", "crystal": "CsCl type", "sigma": 5, "disorientation_deg": 36.87, "energy_J_m2": 1.503, "excess_volume_A": 0.47, "work_of_separation_J_m2": 3.5, "roomiest_hole_radius_A": 2.24, "roomiest_hole_radius_in_the_bulk_A": 1.67, "repeat_in_coincidence_cells": 1, "found_by": "A search of 1,000 trials on interatomic potentials, ranked by the learned PET-MAD, varied the grains' slide, the boundary's number of atoms and its repeat, at the crystal's composition. r²SCAN relaxed the lowest candidates, and this is the lowest of those that ended soundly, or the simplest that ties with it."}, "in_the_perfect_crystal": [{"defect": "Cu in place of Rh, with one Rh vacancy", "searched": {"PET-MAD": {"starts": 20, "forms": 4, "paths": 14}, "r²SCAN": {"forms": 4, "paths": 2}}, "forms": [{"form": "A", "Cu": {"neighbours_A": {"Al": [2.56, 2.56, 2.56, 2.56, 2.58, 2.58, 2.58, 2.58], "Rh": [2.88, 2.95, 2.95, 2.95, 2.95]}, "next_atom_beyond_those_A": 4.18, "Voronoi_volume_A3": 13.2, "from_the_nearest_Rh_site_A": 0.05, "Bader_charge_e": -1.22}, "emptiest_Rh_site_before_it_was_emptied": {"neighbours_A": {"Al": [2.58, 2.58, 2.58, 2.58, 2.58, 2.58, 2.58, 2.58], "Rh": [2.98, 2.98, 2.98, 2.98, 2.98, 2.98]}, "next_atom_beyond_those_A": 4.21, "Voronoi_volume_A3": 13.2}, "nearest_atom_to_that_site_now_A": 2.47, "Cu_to_that_A": 3.02, "over_the_lowest_form_eV": {"r²SCAN": 0.0}}, {"form": "B", "Cu": {"neighbours_A": {"Al": [2.57, 2.57, 2.57, 2.57, 2.57, 2.57, 2.6, 2.6], "Rh": [2.94, 2.94, 2.96, 2.96, 3.01, 3.01]}, "next_atom_beyond_those_A": 4.17, "Voronoi_volume_A3": 13.2, "from_the_nearest_Rh_site_A": 0.06, "Bader_charge_e": -0.81}, "emptiest_Rh_site_before_it_was_emptied": {"neighbours_A": {"Al": [2.58, 2.58, 2.58, 2.58, 2.58, 2.58, 2.58, 2.58], "Rh": [2.98, 2.98, 2.98, 2.98, 2.98, 2.98]}, "next_atom_beyond_those_A": 4.21, "Voronoi_volume_A3": 13.2}, "nearest_atom_to_that_site_now_A": 2.46, "Cu_to_that_A": 4.16, "over_the_lowest_form_eV": {"r²SCAN": 0.02}}, {"form": "C", "Cu": {"neighbours_A": {"Al": [2.55, 2.56, 2.56, 2.58, 2.58, 2.58, 2.62, 2.64], "Rh": [2.93, 2.93, 2.93, 3.01, 3.01, 3.01]}, "next_atom_beyond_those_A": 4.16, "Voronoi_volume_A3": 13.2, "from_the_nearest_Rh_site_A": 0.06, "Bader_charge_e": -0.84}, "emptiest_Rh_site_before_it_was_emptied": {"neighbours_A": {"Al": [2.58, 2.58, 2.58, 2.58, 2.58, 2.58, 2.58, 2.58], "Rh": [2.98, 2.98, 2.98, 2.98, 2.98, 2.98]}, "next_atom_beyond_those_A": 4.21, "Voronoi_volume_A3": 13.2}, "nearest_atom_to_that_site_now_A": 2.45, "Cu_to_that_A": 5.09, "over_the_lowest_form_eV": {"r²SCAN": 0.1}}], "main_hops": [{"hop": 1, "between_forms": ["A", "A"], "atoms_that_move_A": [["Cu", 3.07]], "Cu_at_the_top": {"neighbours_A": {"Al": [2.29, 2.29, 2.29, 2.29]}, "next_atom_beyond_those_A": 3.33, "Voronoi_volume_A3": 16.5, "Bader_charge_e": -1.14}, "top_over_its_two_ends_eV": {"r²SCAN": [2.5, 2.5]}, "top_over_the_lowest_form_eV": {"r²SCAN": 2.5}}, {"hop": 2, "between_forms": ["B", "A"], "atoms_that_move_A": [["Rh", 3.03]], "Rh_at_the_top": {"neighbours_A": {"Al": [2.32, 2.32, 2.32, 2.32]}, "next_atom_beyond_those_A": 3.3, "Voronoi_volume_A3": 16.8, "Bader_charge_e": -1.79}, "top_over_its_two_ends_eV": {"r²SCAN": [3.51, 3.54]}, "top_over_the_lowest_form_eV": {"r²SCAN": 3.54}}], "lowest_route_in_any_direction": {"hops_in_a_repeat": 5, "repeat_A": 2.98, "highest_hop": 2, "migration_barrier_eV": {"r²SCAN": 3.54, "PBEsol": 3.48, "RPBE": 3.1}}}], "at_the_boundary": [{"defect": "Cu in place of Rh, with one Rh vacancy", "searched": {"PET-MAD": {"starts": 91, "forms": 80, "paths": 226}, "r²SCAN": {"forms": 21, "paths": 9, "further_tops_looked_at": 6}}, "forms": [{"form": "A", "Cu": {"height_A": 1.31, "neighbours_A": {"Al": [2.46, 2.49, 2.53, 2.55, 2.69, 2.72], "Rh": [2.49, 2.78, 2.8, 2.87]}, "next_atom_beyond_those_A": 3.34, "Voronoi_volume_A3": 14.3, "from_the_nearest_Rh_site_A": 0.07}, "emptiest_Rh_site_before_it_was_emptied": {"height_A": 1.29, "neighbours_A": {"Al": [2.47, 2.47, 2.51, 2.51, 2.69, 2.69], "Rh": [2.59, 2.89, 2.92, 2.98, 2.98]}, "next_atom_beyond_those_A": 3.3, "Voronoi_volume_A3": 14.3}, "nearest_atom_to_that_site_now_A": 2.37, "Cu_to_that_A": 3.04, "over_the_lowest_form_eV": {"r²SCAN": 0.0}}, {"form": "B", "Cu": {"height_A": 1.29, "neighbours_A": {"Al": [2.47, 2.49, 2.55, 2.55, 2.7, 2.73], "Rh": [2.48, 2.82, 2.83, 2.91, 2.93]}, "next_atom_beyond_those_A": 3.34, "Voronoi_volume_A3": 14.0, "from_the_nearest_Rh_site_A": 0.03}, "emptiest_Rh_site_before_it_was_emptied": {"height_A": 1.29, "neighbours_A": {"Al": [2.47, 2.47, 2.51, 2.51, 2.69, 2.69], "Rh": [2.59, 2.89, 2.92, 2.98, 2.98]}, "next_atom_beyond_those_A": 3.3, "Voronoi_volume_A3": 14.3}, "nearest_atom_to_that_site_now_A": 2.34, "Cu_to_that_A": 3.95, "over_the_lowest_form_eV": {"r²SCAN": 0.13}}, {"form": "C", "Cu": {"height_A": 1.11, "neighbours_A": {"Al": [2.58, 2.58, 2.59, 2.59, 2.67, 2.67], "Rh": [2.85, 2.91, 2.91, 3.02, 3.28]}, "next_atom_beyond_those_A": 3.81, "Voronoi_volume_A3": 17.3, "from_the_nearest_Rh_site_A": 0.18}, "emptiest_Rh_site_before_it_was_emptied": {"height_A": 1.29, "neighbours_A": {"Al": [2.47, 2.47, 2.51, 2.51, 2.69, 2.69], "Rh": [2.59, 2.89, 2.92, 2.98, 2.98]}, "next_atom_beyond_those_A": 3.3, "Voronoi_volume_A3": 14.3}, "nearest_atom_to_that_site_now_A": 2.37, "Cu_to_that_A": 2.41, "over_the_lowest_form_eV": {"r²SCAN": 0.41}}, {"form": "D", "Cu": {"height_A": 0.02, "neighbours_A": {"Al": [2.62, 2.63, 2.63, 2.63, 2.82, 2.87, 2.88, 2.88], "Rh": [2.91, 2.93, 2.97, 2.98, 3.27, 3.31]}, "next_atom_beyond_those_A": 4.17, "Voronoi_volume_A3": 15.7, "from_the_nearest_Rh_site_A": 0.34}, "emptiest_Rh_site_before_it_was_emptied": {"height_A": 2.08, "neighbours_A": {"Al": [2.53, 2.53, 2.57, 2.57, 2.61, 2.61, 2.73, 2.73], "Rh": [2.89, 2.98, 2.98, 3.02, 3.04]}, "next_atom_beyond_those_A": 4.15, "Voronoi_volume_A3": 13.9}, "nearest_atom_to_that_site_now_A": 2.49, "Cu_to_that_A": 5.36, "over_the_lowest_form_eV": {"r²SCAN": 1.31}}, {"form": "E", "Cu": {"height_A": 0.05, "neighbours_A": {"Al": [2.67, 2.67, 2.68, 2.69, 2.73, 2.73, 2.75, 2.75], "Rh": [2.92, 2.92, 3.1, 3.14, 3.15, 3.28]}, "next_atom_beyond_those_A": 4.3, "Voronoi_volume_A3": 15.4, "from_the_nearest_Rh_site_A": 0.17}, "emptiest_Rh_site_before_it_was_emptied": {"height_A": 2.08, "neighbours_A": {"Al": [2.53, 2.53, 2.57, 2.57, 2.61, 2.61, 2.73, 2.73], "Rh": [2.89, 2.98, 2.98, 3.02, 3.04]}, "next_atom_beyond_those_A": 4.15, "Voronoi_volume_A3": 13.9}, "nearest_atom_to_that_site_now_A": 2.47, "Cu_to_that_A": 4.27, "over_the_lowest_form_eV": {"r²SCAN": 1.44}}, {"form": "F", "Cu": {"height_A": 0.0, "neighbours_A": {"Al": [2.65, 2.65, 2.71, 2.71, 2.71, 2.71, 2.75, 2.75], "Rh": [2.9, 3.06, 3.06, 3.26, 3.26]}, "next_atom_beyond_those_A": 4.27, "Voronoi_volume_A3": 16.0, "from_the_nearest_Rh_site_A": 0.22}, "emptiest_Rh_site_before_it_was_emptied": {"height_A": 0.0, "neighbours_A": {"Al": [2.62, 2.62, 2.62, 2.62, 2.69, 2.69, 2.69, 2.69], "Rh": [2.98, 2.98, 3.15, 3.15, 3.3, 3.3]}, "next_atom_beyond_those_A": 4.16, "Voronoi_volume_A3": 15.0}, "nearest_atom_to_that_site_now_A": 2.58, "Cu_to_that_A": 3.01, "over_the_lowest_form_eV": {"r²SCAN": 1.58}}, {"form": "G", "Cu": {"height_A": 2.05, "neighbours_A": {"Al": [2.55, 2.55, 2.61, 2.61, 2.64, 2.64, 2.77, 2.78], "Rh": [2.81, 2.93, 2.93, 3.01, 3.05]}, "next_atom_beyond_those_A": 4.07, "Voronoi_volume_A3": 14.2, "from_the_nearest_Rh_site_A": 0.03}, "emptiest_Rh_site_before_it_was_emptied": {"height_A": 0.0, "neighbours_A": {"Al": [2.62, 2.62, 2.62, 2.62, 2.69, 2.69, 2.69, 2.69], "Rh": [2.98, 2.98, 3.15, 3.15, 3.3, 3.3]}, "next_atom_beyond_those_A": 4.16, "Voronoi_volume_A3": 15.0}, "nearest_atom_to_that_site_now_A": 2.59, "Cu_to_that_A": 4.14, "over_the_lowest_form_eV": {"r²SCAN": 1.64}}], "main_hops": [{"hop": 1, "between_forms": ["A", "A"], "atoms_that_move_A": [["Cu", 3.1]], "Cu_at_the_top": {"height_A": 0.68, "neighbours_A": {"Al": [2.25, 2.57, 2.62], "Rh": [2.38, 2.61, 2.84]}, "next_atom_beyond_those_A": 2.93, "Voronoi_volume_A3": 16.6}, "top_over_its_two_ends_eV": {"r²SCAN": [1.05, 1.05]}, "top_over_the_lowest_form_eV": {"r²SCAN": 1.05}}, {"hop": 2, "between_forms": ["B", "C"], "atoms_that_move_A": [["Rh", 2.93]], "Rh_at_the_top": {"height_A": 1.05, "neighbours_A": {"Al": [2.32, 2.33, 2.44], "Cu": [2.65], "Rh": [2.67]}, "next_atom_beyond_those_A": 3.25, "Voronoi_volume_A3": 17.6}, "top_over_its_two_ends_eV": {"r²SCAN": [1.99, 1.72]}, "top_over_the_lowest_form_eV": {"r²SCAN": 2.13}}, {"hop": 3, "between_forms": ["E", "G"], "atoms_that_move_A": [["Cu", 4.25]], "Cu_at_the_top": {"height_A": 0.05, "neighbours_A": {"Al": [2.21, 2.21, 2.25, 2.25]}, "next_atom_beyond_those_A": 2.65, "Voronoi_volume_A3": 15.9}, "top_over_its_two_ends_eV": {"r²SCAN": [2.42, 2.22]}, "top_over_the_lowest_form_eV": {"r²SCAN": 3.86}}, {"hop": 4, "between_forms": ["one that isn't listed", "one that isn't listed"], "atoms_that_move_A": [["Rh", 3.95]], "Rh_at_the_top": {"height_A": 0.11, "neighbours_A": {"Al": [2.24, 2.24, 2.28, 2.29]}, "next_atom_beyond_those_A": 2.81, "Voronoi_volume_A3": 16.2}, "top_over_the_lowest_form_eV": {"r²SCAN": 4.6}}, {"hop": 5, "between_forms": ["D", "F"], "atoms_that_move_A": [["Rh", 3.98]], "Rh_at_the_top": {"height_A": 0.07, "neighbours_A": {"Al": [2.24, 2.24, 2.28, 2.28]}, "next_atom_beyond_those_A": 2.8, "Voronoi_volume_A3": 16.4}, "top_over_its_two_ends_eV": {"r²SCAN": [3.32, 3.05]}, "top_over_the_lowest_form_eV": {"r²SCAN": 4.63}}], "lowest_route_along_[001]": {"hops_in_a_repeat": 5, "repeat_A": {"[001]": 2.98, "[1-30]": 0.0}, "highest_hop": 2, "migration_barrier_eV": {"r²SCAN": 2.13, "PBEsol": 2.11, "RPBE": 1.84}}, "lowest_route_along_[1-30]": {"hops_in_a_repeat": 13, "repeat_A": {"[001]": 2.98, "[1-30]": 9.42}, "highest_hop": 5, "migration_barrier_eV": {"r²SCAN": 4.63, "PBEsol": 4.69, "RPBE": 4.22}}}], "result": {"in the perfect crystal": {"migration_barrier_eV": {"r²SCAN": 3.54, "PBEsol": 3.48, "RPBE": 3.1}}, "along [001]": {"migration_barrier_eV": {"r²SCAN": 2.13, "PBEsol": 2.11, "RPBE": 1.84}}, "along [1-30]": {"migration_barrier_eV": {"r²SCAN": 4.63, "PBEsol": 4.69, "RPBE": 4.22}}, "segregation_energy_eV_negative_if_bound": {"r²SCAN": -1.36, "PBEsol": -1.34, "RPBE": -1.25}, "easiest_top_over_the_lowest_state_in_the_perfect_crystal_eV": {"r²SCAN": 0.77, "PBEsol": 0.77, "RPBE": 0.59}, "easiest_direction_less_the_perfect_crystal_eV": {"r²SCAN": -1.41, "PBEsol": -1.36, "RPBE": -1.26}, "agreement": "The methods agree on the sign. In r²SCAN, PBEsol and RPBE the migration barrier is lower along the boundary. They span 0.15 eV, or 11% of the largest.", "with_the_segregation_energy_counted": {"about": "That difference plus the segregation energy is the change in the activation energy of the flux that this defect carries, while it's dilute and in equilibrium with the perfect crystal. A strongly bound one soon fills its sites, and then gains less. Another defect may carry more.", "easiest_direction_less_the_perfect_crystal_eV": {"r²SCAN": -2.77, "PBEsol": -2.71, "RPBE": -2.51}, "agreement": "The methods agree on the sign. In r²SCAN, PBEsol and RPBE that flux has a lower activation energy along the boundary. They span 0.26 eV, or 9% of the largest."}, "log10_rates": {"about": "The common logarithm of (kT/h) exp(−E/kT), per second, with that migration barrier as E. The prefactor is assumed, and entropies and correlation are left out, so it may be off by a few powers of ten. It's for a defect that is already there.", "at_100_C": {"easiest direction": {"r²SCAN": -15.9, "PBEsol": -15.6, "RPBE": -12.0, "spread": 3.9}, "perfect crystal": {"r²SCAN": -34.9, "PBEsol": -34.1, "RPBE": -29.0, "spread": 5.9}}, "at_400_C": {"easiest direction": {"r²SCAN": -2.8, "PBEsol": -2.7, "RPBE": -0.6, "spread": 2.2}, "perfect crystal": {"r²SCAN": -13.4, "PBEsol": -12.9, "RPBE": -10.1, "spread": 3.3}}}}, "structures": {"of": "Cu in place of Rh, with one Rh vacancy, at the boundary, relaxed in r²SCAN", "cell_A": [[8.9356, 0.0, 0.0], [0.0, 9.419, 0.0], [0.0, 0.0, 25.4271]], "boundary_at_z_A": 12.71, "symbols": "Al Al Al Al Al Al Al Al Al Al Al Al Al Al Al Rh Rh Rh Rh Rh Rh Rh Rh Rh Al Al Al Al Al Al Al Al Al Al Al Al Al Al Al Al Al Al Al Al Al Al Al Al Al Al Al Al Al Al Al Al Al Al Al Al Al Al Al Al Al Al Al Al Al Al Al Al Al Al Al Al Al Al Al Al Al Al Al Al Al Al Al Rh Rh Rh Rh Rh Rh Rh Rh Rh Rh Rh Rh Rh Rh Rh Rh Rh Rh Rh Rh Rh Rh Rh Rh Rh Rh Rh Rh Rh Rh Rh Rh Rh Rh Rh Rh Rh Rh Rh Rh Rh Rh Rh Rh Rh Rh Rh Rh Rh Rh Rh Rh Rh Rh Rh Rh Rh Rh Rh Rh Rh Rh Rh Rh Rh Rh Rh Cu", "lowest_form_A": [[1.49, 8.92, 0.0], [1.49, 6.07, 1.3], [1.49, 3.24, 1.94], [1.49, 3.24, 23.49], [1.49, 6.07, 24.12], [4.47, 8.92, 0.0], [4.47, 6.07, 1.3], [4.47, 3.24, 1.94], [4.47, 3.24, 23.49], [4.47, 6.07, 24.12], [7.45, 8.92, 0.0], [7.45, 6.07, 1.3], [7.45, 3.24, 1.94], [7.45, 3.24, 23.49], [7.45, 6.07, 24.12], [0.0, 4.36, 0.0], [0.0, 1.32, 1.29], [0.0, 1.32, 24.13], [2.98, 4.36, 0.0], [2.98, 1.32, 1.29], [2.98, 1.32, 24.13], [5.96, 4.36, 0.0], [5.96, 1.32, 1.29], [5.96, 1.32, 24.13], [1.49, 0.45, 3.07], [1.49, 7.06, 3.98], [1.49, 4.21, 4.96], [1.49, 1.42, 5.89], [1.49, 8.01, 6.88], [1.49, 5.23, 7.79], [1.49, 2.37, 8.76], [1.55, 8.99, 9.71], [1.52, 6.2, 10.85], [1.48, 3.33, 11.41], [1.5, 0.52, 12.7], [1.48, 3.33, 14.01], [1.5, 6.18, 14.61], [1.51, 8.94, 15.67], [1.49, 2.34, 16.67], [1.49, 5.2, 17.64], [1.49, 7.99, 18.56], [1.49, 1.41, 19.54], [1.49, 4.2, 20.47], [1.49, 7.06, 21.45], [1.49, 0.45, 22.36], [4.47, 0.45, 3.07], [4.47, 7.06, 3.98], [4.47, 4.21, 4.96], [4.46, 1.43, 5.88], [4.46, 8.0, 6.87], [4.46, 5.22, 7.79], [4.46, 2.37, 8.76], [4.43, 8.95, 9.75], [4.43, 6.23, 10.85], [4.47, 3.35, 11.42], [4.45, 0.51, 12.7], [4.49, 3.33, 14.02], [4.46, 6.18, 14.62], [4.44, 8.94, 15.7], [4.47, 2.34, 16.68], [4.47, 5.21, 17.65], [4.47, 7.99, 18.56], [4.47, 1.41, 19.53], [4.47, 4.2, 20.47], [4.47, 7.06, 21.45], [4.47, 0.45, 22.36], [7.45, 0.45, 3.07], [7.45, 7.06, 3.98], [7.45, 4.21, 4.96], [7.44, 1.42, 5.89], [7.45, 8.01, 6.87], [7.45, 5.23, 7.79], [7.44, 2.37, 8.76], [7.41, 9.01, 9.62], [7.43, 6.14, 10.79], [7.45, 3.33, 11.42], [7.45, 0.55, 12.74], [7.44, 3.34, 14.02], [7.45, 6.18, 14.64], [7.47, 8.95, 15.73], [7.45, 2.35, 16.68], [7.45, 5.21, 17.65], [7.45, 7.99, 18.56], [7.45, 1.41, 19.53], [7.45, 4.2, 20.47], [7.45, 7.06, 21.45], [7.45, 0.45, 22.36], [0.0, 7.96, 2.09], [-0.0, 5.11, 3.07], [0.0, 2.36, 4.04], [-0.0, 8.94, 4.98], [0.0, 6.13, 5.9], [-0.0, 3.32, 6.88], [0.0, 0.49, 7.78], [0.02, 7.11, 8.82], [0.0, 4.33, 9.68], [0.01, 1.4, 10.64], [0.0, 5.05, 12.71], [0.01, 8.07, 13.89], [-0.0, 1.44, 14.78], [0.0, 4.3, 15.76], [0.01, 7.06, 16.69], [0.01, 0.46, 17.64], [0.0, 3.3, 18.56], [0.0, 6.11, 19.55], [0.0, 8.93, 20.45], [0.0, 2.35, 21.39], [0.0, 5.1, 22.36], [0.0, 7.96, 23.34], [2.98, 7.96, 2.09], [2.98, 5.11, 3.06], [2.98, 2.36, 4.03], [2.98, 8.94, 4.98], [2.98, 6.12, 5.88], [2.98, 3.32, 6.88], [2.98, 0.48, 7.78], [2.97, 7.09, 8.79], [2.98, 4.35, 9.68], [2.98, 1.44, 10.64], [2.97, 5.03, 12.72], [2.99, 8.1, 13.81], [2.98, 1.44, 14.77], [2.98, 4.29, 15.75], [2.98, 7.05, 16.68], [2.98, 0.46, 17.64], [2.98, 3.3, 18.56], [2.98, 6.11, 19.55], [2.98, 8.93, 20.45], [2.98, 2.35, 21.39], [2.98, 5.1, 22.36], [2.98, 7.96, 23.34], [5.96, 7.96, 2.08], [5.96, 5.11, 3.07], [5.96, 2.36, 4.03], [5.96, 8.94, 4.97], [5.96, 6.12, 5.89], [5.96, 3.31, 6.87], [5.94, 0.49, 7.77], [5.95, 7.07, 8.73], [5.95, 4.31, 9.67], [5.95, 1.44, 10.66], [6.01, 8.08, 11.42], [5.96, 5.07, 12.71], [5.96, 8.08, 13.97], [5.96, 1.44, 14.79], [5.96, 4.31, 15.76], [5.96, 7.06, 16.71], [5.96, 0.47, 17.64], [5.96, 3.3, 18.56], [5.96, 6.11, 19.55], [5.96, 8.93, 20.46], [5.96, 2.35, 21.39], [5.96, 5.1, 22.36], [5.96, 7.96, 23.34], [-0.06, 8.13, 11.4]], "top_of_the_easiest_route_A": [[1.49, 8.92, 0.0], [1.49, 6.07, 1.3], [1.49, 3.24, 1.94], [1.49, 3.24, 23.49], [1.49, 6.07, 24.12], [4.47, 8.92, 0.0], [4.47, 6.07, 1.3], [4.47, 3.24, 1.94], [4.47, 3.24, 23.49], [4.47, 6.07, 24.12], [7.45, 8.92, 0.0], [7.45, 6.07, 1.3], [7.45, 3.24, 1.94], [7.45, 3.24, 23.49], [7.45, 6.07, 24.12], [0.0, 4.36, 0.0], [0.0, 1.32, 1.29], [0.0, 1.32, 24.13], [2.98, 4.36, 0.0], [2.98, 1.32, 1.29], [2.98, 1.32, 24.13], [5.96, 4.36, 0.0], [5.96, 1.32, 1.29], [5.96, 1.32, 24.13], [1.49, 0.46, 3.06], [1.49, 7.07, 3.98], [1.49, 4.23, 4.96], [1.5, 1.44, 5.88], [1.5, 8.03, 6.87], [1.5, 5.25, 7.78], [1.5, 2.4, 8.74], [1.52, 9.0, 9.71], [1.5, 6.22, 10.85], [1.5, 3.39, 11.4], [1.49, 0.77, 12.6], [1.49, 3.29, 14.01], [1.47, 5.95, 14.77], [1.48, 9.0, 15.88], [1.48, 2.32, 16.68], [1.48, 5.18, 17.66], [1.48, 7.97, 18.58], [1.48, 1.4, 19.55], [1.48, 4.18, 20.47], [1.48, 7.04, 21.45], [1.49, 0.44, 22.37], [4.47, 0.46, 3.06], [4.47, 7.08, 3.98], [4.47, 4.23, 4.95], [4.47, 1.44, 5.88], [4.47, 8.03, 6.86], [4.48, 5.25, 7.77], [4.48, 2.4, 8.73], [4.47, 9.01, 9.68], [4.47, 6.22, 10.82], [4.48, 3.4, 11.41], [4.45, 0.54, 12.7], [4.46, 3.31, 14.01], [4.42, 6.18, 14.63], [4.42, 8.91, 15.7], [4.47, 2.3, 16.67], [4.46, 5.19, 17.65], [4.46, 7.96, 18.57], [4.47, 1.4, 19.55], [4.46, 4.19, 20.47], [4.46, 7.04, 21.45], [4.47, 0.44, 22.37], [7.45, 0.46, 3.06], [7.45, 7.07, 3.98], [7.45, 4.23, 4.95], [7.45, 1.44, 5.88], [7.46, 8.03, 6.86], [7.46, 5.25, 7.78], [7.45, 2.4, 8.74], [7.47, 9.02, 9.67], [7.45, 6.2, 10.81], [7.44, 3.39, 11.41], [7.41, 0.6, 12.7], [7.42, 3.31, 14.02], [7.46, 6.17, 14.65], [7.48, 8.91, 15.68], [7.43, 2.3, 16.67], [7.44, 5.19, 17.65], [7.44, 7.96, 18.56], [7.43, 1.4, 19.55], [7.44, 4.19, 20.47], [7.44, 7.04, 21.45], [7.44, 0.44, 22.37], [0.0, 7.97, 2.08], [0.0, 5.12, 3.06], [0.0, 2.37, 4.03], [0.01, 8.95, 4.97], [0.01, 6.14, 5.88], [0.01, 3.34, 6.86], [0.01, 0.51, 7.78], [0.02, 7.12, 8.79], [0.01, 4.37, 9.67], [-0.0, 1.47, 10.62], [0.01, 5.05, 12.75], [1.53, 8.04, 13.76], [-0.01, 1.37, 14.75], [-0.02, 4.24, 15.78], [-0.0, 7.04, 16.65], [-0.03, 0.45, 17.66], [-0.01, 3.27, 18.57], [-0.0, 6.09, 19.55], [-0.01, 8.91, 20.46], [-0.0, 2.34, 21.4], [-0.0, 5.1, 22.36], [-0.0, 7.96, 23.34], [2.98, 7.97, 2.08], [2.98, 5.12, 3.07], [2.98, 2.37, 4.03], [2.98, 8.95, 4.97], [2.98, 6.14, 5.88], [2.98, 3.33, 6.85], [2.99, 0.51, 7.77], [2.99, 7.1, 8.74], [2.99, 4.35, 9.66], [2.99, 1.5, 10.62], [2.98, 8.14, 11.52], [2.97, 5.07, 12.75], [2.96, 1.36, 14.76], [2.99, 4.25, 15.78], [2.97, 7.04, 16.66], [2.99, 0.45, 17.66], [2.98, 3.27, 18.57], [2.97, 6.09, 19.56], [2.98, 8.91, 20.46], [2.98, 2.34, 21.4], [2.98, 5.09, 22.37], [2.98, 7.96, 23.34], [5.96, 7.97, 2.08], [5.96, 5.12, 3.06], [5.96, 2.37, 4.02], [5.96, 8.95, 4.97], [5.96, 6.14, 5.88], [5.96, 3.33, 6.85], [5.96, 0.51, 7.77], [5.98, 7.1, 8.72], [5.96, 4.35, 9.66], [5.97, 1.5, 10.63], [6.01, 8.14, 11.44], [5.96, 5.11, 12.76], [5.94, 8.03, 13.99], [5.94, 1.38, 14.76], [5.94, 4.26, 15.77], [5.95, 7.04, 16.7], [5.95, 0.44, 17.64], [5.95, 3.28, 18.57], [5.95, 6.09, 19.55], [5.95, 8.91, 20.46], [5.95, 2.34, 21.4], [5.96, 5.1, 22.36], [5.95, 7.96, 23.34], [-0.02, 8.18, 11.61]]}, "run_times": ["search for forms and paths on the learned potential PET-MAD (155 atoms): 1,447 s on 16 vCPUs (AMD EPYC).", "force constants on the learned potential PET-MAD, from which DFT's optimiser starts, 8 runs (155 atoms): 35 to 258 s each on 8 vCPUs (AMD EPYC, Intel Xeon).", "r²SCAN relaxations of forms, paths and saddles in the DFT code, 9 runs (155 atoms): 15 to 96 s each on one H100.", "search for forms and paths on the learned potential PET-MAD, 9 runs (127 to 155 atoms): 4 to 697 s each on 8 vCPUs (AMD EPYC, Intel Xeon).", "r²SCAN single point, with a search for lower electronic states, in the DFT code, 17 runs (127 to 155 atoms): 31 to 50 s each on one H100.", "PBEsol stresses of the perfect crystal, for its lattice, in the DFT code (2 atoms): 10 s on 16 vCPUs (AMD EPYC).", "PBEsol single point, with a search for lower electronic states, in the DFT code, 7 runs (127 to 155 atoms): 18 to 41 s each on one H100.", "RPBE stresses of the perfect crystal, for its lattice, in the DFT code (2 atoms): 8 s on 16 vCPUs (AMD EPYC).", "RPBE single point, with a search for lower electronic states, in the DFT code, 7 runs (127 to 155 atoms): 18 to 32 s each on one H100.", "r²SCAN single point, with a search for lower electronic states, in the DFT code (156 atoms): 38 s on one H200.", "PBEsol single point, with a search for lower electronic states, in the DFT code (156 atoms): 18 s on one H200.", "RPBE single point, with a search for lower electronic states, in the DFT code (156 atoms): 21 s on one H200.", "r²SCAN relaxations of forms, paths and saddles in the DFT code, 5 runs (127 atoms): 256 to 553 s each on 8 vCPUs (AMD EPYC 9755).", "r²SCAN single point, with a search for lower electronic states, in the DFT code (128 atoms): 207 s on 16 vCPUs (AMD EPYC).", "PBEsol single point, with a search for lower electronic states, in the DFT code (128 atoms): 87 s on 16 vCPUs (AMD EPYC).", "RPBE single point, with a search for lower electronic states, in the DFT code (128 atoms): 80 s on 16 vCPUs (AMD EPYC)."]}